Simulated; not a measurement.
{"series": "Thermal ALD on CoAl(110) from Co(CH2CHCH2)(CO)3", "what_changes": "the co-reactant", "about": "These values are gathered from the members' own records, and the series may have further members that aren't given here. A pair of members is compared in the methods that have both. The methods disagree on it if two put it in opposite orders, each by more than any stated margin, and it's otherwise too close to tell if one is within that margin. Signs are counted likewise. A percentage is null where the mean size is within the margin. Agreement between methods doesn't show that they're right.", "quantities": [{"quantity": "the width of the film's window of self-limited growth up to 400 °C, in K (25 for each temperature in it)", "methods_and_checks": ["Our own mean-field simulations of thermal ALD on one face of the film, every 25 °C from 50 to 650 °C, with rate constants from plane-wave DFT: rev-vdW-DF2's structures and vibrations, and each functional's single points. The model has only the film's own surface and buries free carbon only where a quantity says so, so it can miss the decomposition that ends a real window. It assumes that by-products never return, so that an uphill cycle can run, that a dose of Si or B limits itself, and that just one layer of a compound film can react in a cycle, and mixes freely. It also assumes that H and a co-reactant's own species don't crowd the precursor's, though in DFT's layers they do. Many windows rest on that, so a note gives rev-vdW-DF2's value with shared crowding where it differs. Each cycle has its own list of steps, whose choice can change a carbon-bearing precursor's growth hundreds of times, and decide whether there is any. A full layer can jam, since a step's products need their whole size in it, which can give a false lack of growth. Growth can be very sensitive to those sizes: making one residue 7% smaller cut one cycle's a hundredfold, and giving fragments that differ only in H their own sizes, in place of one, moved some onsets by over 200 K, in several functionals alike. Growth counts as the film's where it's near its composition, the precursor doesn't go on depositing with its residues, and no one foreign solid stays favoured, with over one atom a nm² of its foreign elements on the face, through all the doses (in unlimited growth, the precursor's) of the last cycle, or of most of the last ones where they swing. One usually is after some dose, so a real film may be impure. Growth doesn't count as self-limited where a longer dose of the precursor, or of a co-reactant with Al or Zn, was found to raise the deposit steeply, to several layers. All four functionals put every checked deposition from a halide, a carbonyl or RuO4 too far uphill, by about half of its enthalpy's mean size, so a lack of growth, or etching, may be false even where they agree. This model missed our pass mark against published processes (70% of each outcome right, and temperatures within 50 K, better than guessing their median and 75% in order). So did an earlier version, whose cases guided its changes. It ran at its own doses, on flat faces, and is fitted to no case, but wasn't built blind to any. Growth counted, self-limited or not, at any temperature that the paper tried, unless one foreign solid stayed favoured. The figures are rev-vdW-DF2's. Its new cases are too few for a pass. Of 6 processes that grew the metal, it grew it in 3, but all of those are just old cases with one more dose. In 6 that grew an oxide or a nitride, it grew no metal, but nothing else either. For 7 precursors, its temperatures of decomposition were a mean 219 K from the published ones (42% of the absolute temperature; +162 K with its sign), or 120 K (23%; +40 K) if their carbon can become graphite, against 85 K for guessing their median. Many of the published ones are only upper bounds, and one is disputed. On the old cases, which are no test of the changes, it grew the metal in 19 of the 24 that did (RPBE in 4, and rev-vdW-DF2 in 2 if every adsorbate crowds every other), and wrongly in 3 of the 11 that didn't. It was off by 78 K (16%; +58 K) in 18 lowest reported temperatures of growth, against 47 K for guessing, and by 267 K (50%; +255 K) in 8 of decomposition, or 126 K (24%; +37 K) with graphite, against 86 K. Temperatures outside 50 to 650 °C count as those ends, and without graphite 9 of the 15 precursors didn't decompose below 650 °C. Most of the processes that grew the metal burn the ligands of Ru, Rh or Ir, and none confirms the model's growth from a chloride, or of a silicide or an aluminide. The model also missed our pass mark on published processes for Co, Cu, Ni, Pt, W and four nitrides, with no silicide or aluminide among them. They were listed beforehand, but the model was then changed after runs on closely related cycles, and a few weren't calculated. In rev-vdW-DF2 it grew the metal in 13 of 15 that did (7 if every adsorbate crowds every other, and 4 in RPBE), though two of those were only a Cu precursor's own decomposition. The count stayed at 13 until more of nitrogen's steps were added, which made it 14, but that came after these results had been seen, so the gain is no test. It grew the metal in just 2 of 12 more that had been set aside as poorer tests. It grew a conducting nitride in 2 of 10 that did, and only from 450 °C. Of 28 that gave an oxide, another nitride or nothing, it wrongly grew the conductor in 11 (4 with that crowding), and nothing in 14. With O₂ or O₃ as the only co-reactant, all 12 processes of Co, Cu, Ni and W really gave oxides, but it gave the metal in 7. It was off by a mean 122 K (23% of the absolute temperature; +89 K with its sign) in 11 lowest reported temperatures of growth, most of all on the nitrides, against 79 K for guessing their median. In 11 temperatures of decomposition, many only bounds and none on Cu or Ni, it was off by 264 K (51%; +264 K), or 135 K (26%; +84 K) with graphite, against 66 K. Those figures count as 650 °C the 2 that didn't grow below that, and the 7 that didn't decompose (1 with graphite)."], "members": [{"member": "Al(C2H5)3", "note": "Any metal from the precursor by itself grows at this compound face's rates, though it would soon cover the face, so such growth may be false. The precursor's carbon has no sink in the model's main runs, so any that stays shuts the face, and limits the growth by assumption. A lack of deposition by the precursor alone, or a window's upper end, is therefore no sign that it's stable. In the other limit, if its carbon can also become graphite with no barrier, which may be too easy, the precursor alone first goes on depositing at 150 °C in rev-vdW-DF2.", "rev-vdW-DF2": 0.0, "optB88-vdW": 0.0, "RPBE": 0.0}, {"member": "Al(CH3)2Cl and then H2", "note": "Any metal from the precursor by itself grows at this compound face's rates, though it would soon cover the face, so such growth may be false. The precursor's carbon has no sink in the model's main runs, so any that stays shuts the face, and limits the growth by assumption. A lack of deposition by the precursor alone, or a window's upper end, is therefore no sign that it's stable. In the other limit, if its carbon can also become graphite with no barrier, which may be too easy, the precursor alone first goes on depositing at 150 °C in rev-vdW-DF2. At 125 °C in rev-vdW-DF2 the cycles don't settle, but swing, and their mean is given. Such swings need the model's uniform layer, and may not be real.", "rev-vdW-DF2": 0.0, "optB88-vdW": 0.0, "RPBE": 0.0}, {"member": "Al(CH3)3", "note": "Any metal from the precursor by itself grows at this compound face's rates, though it would soon cover the face, so such growth may be false. The precursor's carbon has no sink in the model's main runs, so any that stays shuts the face, and limits the growth by assumption. A lack of deposition by the precursor alone, or a window's upper end, is therefore no sign that it's stable. In the other limit, if its carbon can also become graphite with no barrier, which may be too easy, the precursor alone first goes on depositing at 150 °C in rev-vdW-DF2.", "rev-vdW-DF2": 0.0, "optB88-vdW": 0.0, "RPBE": 0.0}, {"member": "Al(CH3)3 and then H2", "note": "Any metal from the precursor by itself grows at this compound face's rates, though it would soon cover the face, so such growth may be false. The precursor's carbon has no sink in the model's main runs, so any that stays shuts the face, and limits the growth by assumption. A lack of deposition by the precursor alone, or a window's upper end, is therefore no sign that it's stable. In the other limit, if its carbon can also become graphite with no barrier, which may be too easy, the precursor alone first goes on depositing at 150 °C in rev-vdW-DF2. In rev-vdW-DF2 at 375 to 400 °C a dose converts or removes nearly all of the main solid in the one layer within reach, so with a deeper reach it might go on.", "rev-vdW-DF2": 0.0, "optB88-vdW": 0.0, "RPBE": 0.0}, {"member": "Al(CH3CH(CH2)CH3)3", "note": "Any metal from the precursor by itself grows at this compound face's rates, though it would soon cover the face, so such growth may be false. The precursor's carbon has no sink in the model's main runs, so any that stays shuts the face, and limits the growth by assumption. A lack of deposition by the precursor alone, or a window's upper end, is therefore no sign that it's stable. In the other limit, if its carbon can also become graphite with no barrier, which may be too easy, the precursor alone first goes on depositing at 150 °C in rev-vdW-DF2.", "rev-vdW-DF2": 0.0, "optB88-vdW": 0.0, "RPBE": 0.0}, {"member": "Al(N(CH3)2)3 and then H2", "note": "Any metal from the precursor by itself grows at this compound face's rates, though it would soon cover the face, so such growth may be false. The precursor's carbon has no sink in the model's main runs, so any that stays shuts the face, and limits the growth by assumption. A lack of deposition by the precursor alone, or a window's upper end, is therefore no sign that it's stable. In the other limit, if its carbon can also become graphite with no barrier, which may be too easy, the precursor alone first goes on depositing at 150 °C in rev-vdW-DF2. In rev-vdW-DF2 at 375 to 400 °C a dose converts or removes nearly all of the main solid in the one layer within reach, so with a deeper reach it might go on.", "rev-vdW-DF2": 0.0, "optB88-vdW": 0.0, "RPBE": 0.0}, {"member": "AlCl3 and then H2", "note": "Any metal from the precursor by itself grows at this compound face's rates, though it would soon cover the face, so such growth may be false. The precursor's carbon has no sink in the model's main runs, so any that stays shuts the face, and limits the growth by assumption. A lack of deposition by the precursor alone, or a window's upper end, is therefore no sign that it's stable. In the other limit, if its carbon can also become graphite with no barrier, which may be too easy, the precursor alone first goes on depositing at 150 °C in rev-vdW-DF2.", "rev-vdW-DF2": 0.0, "optB88-vdW": 0.0, "RPBE": 0.0}, {"member": "AlH(CH3)2", "note": "Any metal from the precursor by itself grows at this compound face's rates, though it would soon cover the face, so such growth may be false. The precursor's carbon has no sink in the model's main runs, so any that stays shuts the face, and limits the growth by assumption. A lack of deposition by the precursor alone, or a window's upper end, is therefore no sign that it's stable. In the other limit, if its carbon can also become graphite with no barrier, which may be too easy, the precursor alone first goes on depositing at 150 °C in rev-vdW-DF2.", "rev-vdW-DF2": 0.0, "optB88-vdW": 0.0, "RPBE": 0.0}, {"member": "AlH3(N(CH3)3)", "note": "Any metal from the precursor by itself grows at this compound face's rates, though it would soon cover the face, so such growth may be false. The precursor's carbon has no sink in the model's main runs, so any that stays shuts the face, and limits the growth by assumption. A lack of deposition by the precursor alone, or a window's upper end, is therefore no sign that it's stable. In the other limit, if its carbon can also become graphite with no barrier, which may be too easy, the precursor alone first goes on depositing at 150 °C in rev-vdW-DF2.", "rev-vdW-DF2": 0.0, "optB88-vdW": 0.0, "RPBE": 0.0}, {"member": "AlI3 and then H2", "note": "Any metal from the precursor by itself grows at this compound face's rates, though it would soon cover the face, so such growth may be false. The precursor's carbon has no sink in the model's main runs, so any that stays shuts the face, and limits the growth by assumption. A lack of deposition by the precursor alone, or a window's upper end, is therefore no sign that it's stable. In the other limit, if its carbon can also become graphite with no barrier, which may be too easy, the precursor alone first goes on depositing at 150 °C in rev-vdW-DF2.", "rev-vdW-DF2": 0.0, "optB88-vdW": 0.0, "RPBE": 0.0}]}]}